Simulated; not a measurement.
{"formula": "GeSbTe3", "space_group": "R-3", "property": "Seebeck coefficient against doping and temperature", "of": {"carriers": "holes"}, "method": {"name": "Boltzmann equation at a constant relaxation time, on r²SCAN's bands with spin–orbit coupling and without rVV10", "program": "The DFT code and BoltzTraP2 26.3.1", "known_error": "In our tests on 18 doped crystals with gaps under 1 eV in r²SCAN, it missed 76 measured coefficients by 24 μV/K in the median, and nine in ten by under 100."}, "notes": ["BoltzTraP2 interpolated the bands from 259 k-points that symmetry leaves distinct, and misses further points near the edges by about 1 meV.", "The undoped values hang on the gap, and the coefficient above all on the assumption that electrons and holes have the same relaxation time. At 300 K they hold only for a perfect crystal, since a real one's defects can outnumber so few carriers.", "Each mass is that of one parabolic band with as many holes and the same conductivity or Seebeck coefficient. Those are of the holes alone, and count the undoped crystal's own among them.", "The values without an axis are for grains of all orientations side by side.", "While one sign of carrier conducts, the coefficient depends on how the relaxation time changes with energy, and not on its length. The second set of values has scattering in proportion to the density of states, which in doped crystals missed measurements by more, nearly always falling short, and sometimes had the wrong sign.", "The highest power factor is sought among the dopings of 10¹⁷ to 10²¹ per cm³ that give the coefficient the carriers' own sign, and leave the Fermi level within 0.5 eV of the gap.", "Doping only moves the Fermi level in the static crystal's bands, which is crude at 10²¹ per cm³. Phonon drag and polarons are left out, and whether the crystal can be so doped or so heated isn't calculated.", "The remaining notes are on the crystal's structure and ground state.", "The ground state's two gaps alone don't show whether spin–orbit coupling has inverted the bands.", "Without spin–orbit coupling, a narrow gap in r²SCAN+rVV10 of a compound of Sb, Te, Hg or Tl can be too wide as well as too narrow.", "With spin–orbit coupling a gap in r²SCAN+rVV10 is usually too narrow, unless the bands are inverted, so it needn't be nearer the real one than the gap without."], "caution": "Some of these results are doubtful; see the notes after them.", "structure": {"cell": {"a": 7.268, "c": 21.449}, "sites": [["Ge", "6c", 0, 0, 0.056], ["Sb", "6c", 0, 0, 0.3337], ["Te", "18f", 0.0023, 0.342, 0.9079]], "relaxed_in": "r²SCAN+rVV10", "starting_structure": "a guess, made by putting other elements into another crystal's structure, and relaxing or resizing it with learned potentials"}, "values": {"net_doping_per_cm3": [1e+18, 1e+19, 1e+20, 1e+21], "seebeck_coefficient_microvolt_per_K": {"300 K": [489, 312, 137, 29], "600 K": [-11, 328, 204, 56], "900 K": [-46, 87, 235, 79]}, "seebeck_coefficient_with_scattering_by_density_of_states_microvolt_per_K": {"300 K": [175, 183, 100, 8], "600 K": [-201, -120, 142, 17], "900 K": [-135, -144, 71, 31]}, "seebeck_coefficient_by_axis_microvolt_per_K": {"a": {"300 K": [508, 336, 146, 31], "600 K": [-65, 319, 212, 59], "900 K": [-83, 48, 239, 82]}, "c": {"300 K": [464, 280, 119, 25], "600 K": [194, 348, 187, 48], "900 K": [102, 212, 226, 70]}}, "conductivity_over_relaxation_time_1e18_per_ohm_m_s": {"300 K": [0.066, 0.64, 6.4, 52], "600 K": [0.37, 0.69, 6.1, 50], "900 K": [1.5, 1.5, 5.8, 46]}, "conductivity_over_relaxation_time_by_axis_1e18_per_ohm_m_s": {"a": {"300 K": [0.055, 0.55, 6.2, 57], "600 K": [0.44, 0.69, 6.2, 54], "900 K": [1.8, 1.8, 6.1, 51]}, "c": {"300 K": [0.086, 0.82, 6.7, 42], "600 K": [0.23, 0.68, 6.0, 40], "900 K": [0.93, 1.1, 5.3, 37]}}, "undoped_seebeck_coefficient_microvolt_per_K": {"300 K": -216, "600 K": -94, "900 K": -61}, "undoped_seebeck_coefficient_with_scattering_by_density_of_states_microvolt_per_K": {"300 K": -363, "600 K": -186, "900 K": -133}, "undoped_seebeck_coefficient_by_axis_microvolt_per_K": {"a": {"300 K": -285, "600 K": -137, "900 K": -97}, "c": {"300 K": 56, "600 K": 100, "900 K": 86}}, "undoped_conductivity_over_relaxation_time_1e18_per_ohm_m_s": {"300 K": 0.017, "600 K": 0.41, "900 K": 1.5}, "undoped_conductivity_over_relaxation_time_by_axis_1e18_per_ohm_m_s": {"a": {"300 K": 0.021, "600 K": 0.5, "900 K": 1.9}, "c": {"300 K": 0.011, "600 K": 0.22, "900 K": 0.92}}, "undoped_carriers_of_each_sign_per_cm3": {"300 K": 5e+16, "600 K": 1.6e+18, "900 K": 9.3e+18}, "fermi_level_below_the_valence_band_top_eV": {"300 K": [-0.06, 0.0, 0.08, 0.34], "600 K": [-0.17, -0.08, 0.05, 0.32], "900 K": [-0.19, -0.16, 0.0, 0.31]}, "conductivity_mass_in_electron_masses": {"300 K": [0.44, 0.44, 0.44, 0.55], "600 K": [0.46, 0.46, 0.46, 0.57], "900 K": [0.49, 0.49, 0.49, 0.61]}, "seebeck_mass_in_electron_masses": {"300 K": [1.1, 1.1, 1.2, 0.98], "600 K": [1.1, 1.1, 1.1, 0.96], "900 K": [1.0, 1.0, 1.0, 0.91]}, "highest_power_factor_over_relaxation_time_1e10_W_per_m_K2_s": {"300 K": 12, "600 K": 27, "900 K": 42}, "doping_at_that_power_factor_per_cm3": {"300 K": 9e+19, "600 K": 2e+20, "900 K": 3e+20}, "seebeck_coefficient_at_that_power_factor_microvolt_per_K": {"300 K": 148, "600 K": 154, "900 K": 158}, "gap_of_these_bands_eV": 0.21}, "ground_state": {"method": "r²SCAN+rVV10", "program": "dft", "energy_above_hull_meV_per_atom": 0, "magnetic_order": "none"}, "notes_on_the_results": {"notes": ["The undoped crystal's own electrons and holes change the coefficient by 10 μV/K or more up to 10¹⁸ per cm³ at 300 K, up to 10¹⁹ at 600 K and up to 10²⁰ at 900 K, and the second set's often at heavier doping and lower temperature too. Those values, of which some even have their sign reversed, hang on the gap, and on giving electrons and holes the same relaxation time. r²SCAN usually makes a gap too narrow. HSE06 gives these bands a gap of 0.34 eV.", "The bands have a gap of 0.21 eV, against a gap of 0.37 eV without spin–orbit coupling.", "Within 0.3 eV of their top, the valence bands have maxima at the zone-boundary point k = (0, 0, 1.5) (one valley). Here k is in the reciprocal axes of the conventional cell. Valleys with a barrier of under 15 meV between them count as one.", "The remaining notes are on the crystal's structure and ground state.", "An estimate puts this formula's other structure higher. It rests on a stored DFT result in the DFT code's r²SCAN+D4, shifted by a fit to the scale of the DFT code's r²SCAN+rVV10. Only the shift depends on a structure that a learned potential relaxed."]}, "run_times": {"this_property": ["r²SCAN single point, 2 runs (10 atoms): 8 s (32 k-points) and 15 s (5×5×5 k-mesh) on 4 vCPUs (AMD EPYC).", "r²SCAN single point with band energies (10 atoms, 81 k-points, bands at 90 k-points): 10 s on 16 vCPUs (AMD EPYC).", "r²SCAN single point with band energies, 5 runs (10 atoms, 81 k-points): from 11 s (bands at 14 k-points) to 21 s (bands at 30 k-points) on 4 vCPUs (AMD EPYC), summing to 84 s.", "r²SCAN+SOC single point with band energies, 4 runs (10 atoms, 4×4×4 k-mesh): from 12 s (bands at 8 k-points) to 56 s (bands at 136 k-points) on 16 vCPUs (AMD EPYC), summing to 2.3 min.", "BoltzTraP2, band interpolation and Boltzmann transport (10 atoms, 6 bands, 259 irreducible k-points): 11 s on 4 vCPUs (AMD EPYC).", "BoltzTraP2, band interpolation and search for valleys (10 atoms, 6 bands, 259 irreducible k-points): 8 s on 4 vCPUs (AMD EPYC).", "Together these used 48 vCPU-minutes."]}}